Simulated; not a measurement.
{"property": "local vibrational modes of a defect", "host": "4H-SiC", "formula": "SiC", "defect": "As on a site of Si paired with an interstitial C", "symbol": "As_Si–C_i", "charge": "-1", "space_group_of_the_host": "P6_3mc", "series": ["Local modes of an interstitial C paired with another defect, in 4H-SiC", "Local modes of As_Si–C_i in 4H-SiC, by charge", "Local modes of As_Si–C_i(-1) across hosts"], "method": "Every value is calculated by DFT, and not measured, in the plane-wave PAW program VASP 6.6.1, and is in the meta-GGA r²SCAN unless it's under another method's name. The cell has 96 sites, on the lattice of r²SCAN in our DFT code, with one mean-value k-point, a cutoff of 500 eV and the PAW files As_GW, C_GW_new and Si. Its charge has a uniform background, and its forces no correction for that. Each run began with a rough one in PBEsol, from neutral atoms, whose mismatch in charge can set off a BRMIX warning there. The form and spin that it starts from were the lowest at this charge in HSE06, in a search of many sites, shapes and spins in our DFT code, on an earlier build, in which this charge is stable for some Fermi levels. That leaves out states whose carrier spreads into the host's bands. Such a search misses a lower form in about 4% of cases. r²SCAN relaxed that start, and moved the light atom (C#1) by ±0.02 Å along three axes. The other force constants began as the perfect supercell's in r²SCAN, with guessed springs for new bonds. Those that a local mode needs were then calculated, by further moves along it, until at least 95% of it lay along calculated moves. That analysis is by our own code. To compare methods, the screened hybrid HSE06 and the GGAs PBEsol and RPBE were each set to relax the defect in that cell, and to move it there along the highest of those modes, up to three (only the highest of a degenerate set), allowing for a small change in their shape. All keep that one lattice. Each method's own would change its values. There is no dispersion term, spin–orbit coupling, temperature or zero-point expansion of the lattice.", "lab_check": "For modes of heavier atoms, r²SCAN passed a check against 45 measured lines in semiconductors, with none in an oxide. It found no mode for one. Its harmonic values of the rest were 2.0% off on average and 9% at worst, and its changes between defects in one host were 8% off, with the right sign in 269 of the 270 that were over 3%. HSE06 was about 2% off, and PBEsol and RPBE 3 to 4% too low. Over both H and heavier atoms, 45 isotope shifts were 4.6% off. Most of the measured lines were read in abstracts, reviews and tables, and no mode in a gap of the host's bands was among them.", "known_error": "In 95 defects in oxides, nitrides and other crystals with wide gaps, a cell of about twice this size changed local modes by 0.5% on average and 2.6% at most, but for one that relaxed otherwise. A 2×2×2 k-mesh changed those of about 120 defects by 0.2% on average and 3% at most. Harder PAW files at 950 eV changed 115 defects' modes by 0.5% on average and 7% at most. Moving every atom changed three defects' by at most 0.2%. A mode near a band's edge can count as local in one cell and not in another, and one can be missed if it's weakly localised, above all in a gap, or if it lies mostly on a displaced neighbour. Under 1,000 cm⁻¹ HSE06's values, which come from its forces, are now and then rough. ", "definitions": "A local mode here lies outside the perfect crystal's phonon bands (over 1% above their top, or in a gap and 2.5% clear of them), and has at least 30% of its kinetic energy on the light atoms and their neighbours. The defect's other atoms may have modes of their own, which are given apart, and only where they were calculated and lie over 2% above the bands. The point group is that of the atoms within about 3 Å of the defect, to 0.05 Å. Modes that it makes degenerate are given as one, at their mean, since the cell's shape and its k-points can split them, and can lower the point group too. Wavenumbers are harmonic unless they're called anharmonic, and are for each element's commonest isotope. Whether a mode shows in infrared absorption or Raman scattering isn't calculated. A light atom's force constants and own wavenumbers are with every other atom held, along its three principal axes, and aren't lines of a spectrum. Its quartiles are those of the wavenumbers among which its kinetic energy along that axis is shared once all atoms move. Inside the host's bands these are rough, since they rest mostly on the perfect crystal's force constants, and are no sharp lines. A small v is a vacancy.", "notes": ["PBEsol has no values, as by our test it relaxed to another structure, or put the unpaired electrons elsewhere.", "RPBE has no values, as by our test it relaxed to another structure, or put the unpaired electrons elsewhere."], "structure_in_r²SCAN": {"shape": "One C lies between the sites, with 1 C at 1.45 Å, 1 As at 1.74 Å and 2 Si at 1.93 to 2.00 Å. One As lies 0.42 Å from a 4-fold site of Si, with 4 C at 1.74 to 1.95 Å. Those two atoms are 1.74 Å apart.", "point_group": "C1", "atoms_Å": {"C#1": "0.000 0.000 0.000", "C#2": "0.171 0.916 -1.116", "As#3": "0.120 -1.736 -0.117", "Si#4": "0.120 0.374 1.891", "Si#5": "-1.415 1.379 -0.280", "C#6": "-1.464 1.411 1.629"}, "largest_force_left_eV/Å": 0.004}, "electrons_in_r²SCAN": {"net_spin_μB": 0, "least_gap_within_one_spin_at_the_k_point_eV": 1.61, "energies_of_other_net_spins_above_it_unrelaxed_eV": {"2 μB": 1.6}}, "top_of_the_host's_phonon_bands_in_r²SCAN": "956 cm⁻¹, from the force constants of a perfect cell of 160 sites. Those lack the long-range field of the longest longitudinal optical waves, which may lie higher, or in a gap. Without that field a gap among the optical bands can also close, and a mode in it then isn't listed.", "local_modes": [{"r²SCAN_wavenumber_cm⁻¹": 1346, "degeneracy": 1, "lies": "41% above the host's phonon bands", "motion": "It mainly stretches C#2–C#1.", "shares_of_its_kinetic_energy": {"C#1": 0.59, "C#2": 0.37}, "moves_for_a_longest_of_1": {"C#1": "-0.03 -0.87 0.50", "C#2": "0.11 0.36 -0.70", "As#3": "0.00 0.05 0.01", "Si#5": "-0.05 0.03 0.02"}, "changes_of_bonds_with_those_moves": {"C#1–C#2": 1.71, "C#1–As#3": -0.88, "C#1–Si#4": -0.33, "C#1–Si#5": 0.7}, "direction_of_C#1's_move": "60° from the c axis", "isotopes_in_r²SCAN": [{"change": "¹³C in place of ¹²C at C#1", "wavenumber_cm⁻¹": 1315, "shift_cm⁻¹": -30.6}, {"change": "¹³C in place of ¹²C at C#2", "wavenumber_cm⁻¹": 1327, "shift_cm⁻¹": -18.9}], "by_method_cm⁻¹": {"r²SCAN": 1346, "HSE06": 1372}, "methods'_range_as_%_of_their_mean": 1.9}, {"r²SCAN_wavenumber_cm⁻¹": 1018, "degeneracy": 1, "lies": "6% above the host's phonon bands", "shares_of_its_kinetic_energy": {"C#1": 0.46, "C#2": 0.32, "C#6": 0.07, "As#3": 0.03}, "moves_for_a_longest_of_1": {"C#1": "-0.12 0.85 0.51", "C#2": "-0.20 -0.13 -0.80", "As#3": "0.01 -0.10 -0.01", "Si#4": "-0.01 -0.02 -0.05", "Si#5": "0.02 0.02 0.06", "C#6": "0.12 -0.28 -0.23"}, "changes_of_bonds_with_those_moves": {"C#1–C#2": 0.38, "C#1–As#3": 0.99, "C#1–Si#4": -0.72, "C#1–Si#5": -0.61}, "direction_of_C#1's_move": "59° from the c axis", "isotopes_in_r²SCAN": [{"change": "¹³C in place of ¹²C at C#1", "wavenumber_cm⁻¹": 1000, "shift_cm⁻¹": -17.5}, {"change": "¹³C in place of ¹²C at C#2", "wavenumber_cm⁻¹": 1006, "shift_cm⁻¹": -12.2}], "by_method_cm⁻¹": {"r²SCAN": 1018, "HSE06": 1026}, "methods'_range_as_%_of_their_mean": 0.8}], "light_atoms_in_r²SCAN": [{"atom": "C#1", "neighbours_Å": {"C#2": 1.454, "As#3": 1.744, "Si#4": 1.931, "Si#5": 1.996}, "principal_axes": [{"axis": "0.00 -0.95 0.31", "force_constant_eV/Å²": 57.5, "own_wavenumber_cm⁻¹": 1142, "quartiles_cm⁻¹": [1020, 1350, 1350]}, {"axis": "-0.08 0.30 0.95", "force_constant_eV/Å²": 30.2, "own_wavenumber_cm⁻¹": 828, "quartiles_cm⁻¹": [610, 820, 1020]}, {"axis": "1.00 0.03 0.07", "force_constant_eV/Å²": 5.19, "own_wavenumber_cm⁻¹": 343, "quartiles_cm⁻¹": [200, 210, 390]}]}], "bonds_by_method_Å": {"C#1–C#2": {"r²SCAN": 1.454, "HSE06": 1.452}}, "host_crystal": {"primitive_cell_Å": ["3.0779 0.0000 0.0000", "-1.5390 2.6655 0.0000", "0.0000 0.0000 10.0772"], "supercell_matrices": {"96 sites": [[4, 2, 0], [-2, 2, 0], [1, 2, 1]]}}, "run_times": ["r²SCAN relaxation, force constants and local modes, in VASP, in the small cell (97 atoms): 3,134 s on 16 vCPUs (AMD EPYC).", "HSE06 relaxation and displacements, in VASP, in the small cell (97 atoms): 1,418 s on 32 vCPUs (AMD EPYC).", "PBEsol relaxation and displacements, in VASP, in the small cell (97 atoms): 576 s on 16 vCPUs (Intel Xeon).", "RPBE relaxation and displacements, in VASP, in the small cell (97 atoms): 606 s on 16 vCPUs (AMD EPYC).", "r²SCAN single point at another spin, in VASP, in the small cell (97 atoms): 178 s on 16 vCPUs (AMD EPYC)."]}